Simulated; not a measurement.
{"material": "Fm-3m SrTe(100) on P6₃/mmc MoS₂(0001)", "family": "junctions of semiconductors and insulators", "design": {"substrate": "MoS2", "film": "SrTe", "fit": 1}, "method": "One abrupt interface between two stoichiometric slabs in vacuum, at 0 K, with the film strained to the substrate. Indices are on the axes of each space group's standard setting. Each crystal was relaxed beforehand in r²SCAN+rVV10 in VASP. The learned potential PET-MAD ranked its faces and endings, and with D3 chose the arrangement, and but for magnetic metals and some other magnets set the film's thinning and inner displacements and each slab's far face, which DFT holds as they are. r²SCAN+rVV10 in our DFT code (PAW, 480 eV, dipole correction) relaxed up to 6 Å on each side of the interface, and the same atoms of each slab alone, for up to three pairs of endings. The values are those of the pair with the highest work of separation less the cost of its two cuts, which is the potential's less what the bare slabs gain in DFT. Band edges are those of the unstrained bulk crystals in HSE06, plus any spin–orbit shift from r²SCAN in VASP, lined up by the atoms' potentials in each slab's middle, and followed to the interface along any field there.", "check_against_measurements": {"summary": "The valence offsets were compared with published measurements on 103 pairs, whatever face was measured, and the conduction offsets on 40, many of them derived from measured gaps. They were 0.91 and 0.93 eV off (root mean square). Half of the valence offsets were within 0.38 eV, but 19 missed by over 1 eV, and the worst by 3.9 eV. Sorted afterwards, those with a face that is said to be made neutral by a partly filled plane, or with a warning of a field, did no better than predicting no change, and those with a gap of over 6 eV were about 1.2 eV off. The work and the dipole are unchecked. About a fifth of the library was added after this comparison: most of its magnets, ordered alloys and semimetals, every crystal of over 24 atoms, and those with Pr, Nd or a noble gas.", "properties": {"valence offset": {"bar": "missed, with a mean error in a change of 0.92 eV, against a bar of 0.35 and 1.76 for predicting no change", "least_change_taken_as_resolved": "0.95 eV"}, "conduction offset": {"bar": "missed, with a mean error in a change of 0.70 eV, against a bar of 0.35 and 1.42 for predicting no change", "least_change_taken_as_resolved": "0.95 eV"}}}, "known_limit": "Our DFT code often warns that a k-mesh, which is shifted off Γ, lacks the crystal's symmetry. For 107 bulk crystals with that warning, the HSE06 gaps were within 0.1 eV of VASP's. Its effect on the slabs is untested.", "warnings": ["Nothing tests how far the two crystals would react in time, or whether this interface could be grown. Other faces, endings or oxygen contents can give very different values."], "substrate": {"formula": "MoS2", "space_group": "P6_3/mmc", "lattice_lengths_A": [3.175, 3.175, 12.402], "face": "(0001)", "cells_in_the_ending": 1, "outer_planes_before_relaxing": "S, Mo at 1.6 Å", "on_the_relaxed_bare_face": "each element's outermost atom lies at a depth of 0.0 Å for S and 1.6 Å for Mo", "hse06_gap_eV": 1.45, "r2scan_rvv10_gap_without_spin_orbit_coupling_eV": 1.01, "spin_orbit_coupling_included": true, "bare_ionisation_energy_eV": 5.73, "bare_electron_affinity_eV": 4.29}, "film": {"formula": "SrTe", "space_group": "Fm-3m", "lattice_lengths_A": [6.679, 6.679, 6.679], "face": "(100)", "cells_in_the_ending": 1, "outer_planes_before_relaxing": "SrTe, SrTe at 3.3 Å", "on_the_relaxed_bare_face": "each element's outermost atom lies at a depth of 0.0 Å for Te and 0.1 Å for Sr", "note": "The lattice lengths are the unstrained crystal's, and the bare levels the strained film's.", "hse06_gap_eV": 2.2, "r2scan_rvv10_gap_without_spin_orbit_coupling_eV": 2.1, "spin_orbit_coupling_included": true, "bare_ionisation_energy_eV": 4.54, "bare_electron_affinity_eV": 2.34}, "fit": "5 cells of SrTe(100) on 12 of MoS₂(0001), with [001] along [11-20], in 104.7 Å² and 204 atoms; the film is strained by −1.2% and −4.9% in the plane and +0.9% along its normal", "values": {"valence_offset_eV": 0.96, "conduction_offset_eV": 1.71, "work_of_separation_J_per_m2": 0.34, "shortest_distance_across_A": 3.4, "interface_dipole_eV": -0.23, "alignment": "staggered (type II), with the lower conduction edge in MoS₂ and the higher valence edge in SrTe"}, "standard_errors": {}, "definitions": {"valence_offset_eV": "The film's valence edge less the substrate's.", "conduction_offset_eV": "The film's conduction edge less the substrate's.", "work_of_separation_J_per_m2": "The energy to part the interface into two relaxed slabs, with the film still strained.", "shortest_distance_across_A": "The shortest distance between an atom of the substrate and one of the film.", "interface_dipole_eV": "How far joining raises the film's levels against the substrate's, from where a common vacuum level puts them."}, "search": ["the learned potential PET-MAD, with D3's dispersion, relaxed 32 placings, and has a work of separation of 0.45 J/m² for this one", "MoS₂ ends, before relaxing and in one cell of its face, in S, Mo at 1.6 Å", "SrTe ends, before relaxing and in one cell of its face, in SrTe, SrTe at 3.3 Å"], "other_endings": [], "bonding": "shortest distance across 3.40 Å (Sr–S, the film's atom first); contacts within 1.17 times their covalent radii and 0.7 Å of both atoms' shortest: Sr–S 1.9 per nm² at 3.40–3.42 Å", "structure": {"cell_A": [[6.35, 0.0, 0.0], [-3.175, 16.497, 0.0], [0.0, 0.0, 56.0]], "symbols": "S Mo S S Mo S S Mo S S Mo S S Mo S S Mo S S Mo S S Mo S S Mo S S Mo S S Mo S S Mo S S Mo S S Mo S S Mo S S Mo S S Mo S S Mo S S Mo S S Mo S S Mo S S Mo S S Mo S S Mo S S Mo S S Mo S S Mo S S Mo S S Mo S S Mo S S Mo S S Mo S S Mo S S Mo S S Mo S S Mo S S Mo S S Mo S S Mo S S Mo S S Mo S S Mo S S Mo S S Mo S S Mo S S Mo S S Mo S S Mo S Sr Te Sr Te Sr Te Sr Te Sr Te Sr Te Sr Te Sr Te Sr Te Sr Te Sr Te Sr Te Sr Te Sr Te Sr Te Sr Te Sr Te Sr Te Sr Te Sr Te Sr Te Sr Te Sr Te Sr Te Sr Te Sr Te Sr Te Sr Te Sr Te Sr Te", "substrate_atoms": 144, "positions_from_the_learned_potential_A": [[1.59, 0.92, 7.09], [-0.0, 1.83, 8.65], [1.59, 0.92, 10.2], [-0.0, 1.83, 13.25], [1.59, 0.92, 14.81], [-0.0, 1.83, 16.36], [1.59, 0.92, 19.45], [-0.0, 1.83, 21.01], [1.59, 0.92, 22.56], [0.01, 1.83, 25.59], [1.6, 0.92, 27.13], [0.0, 1.84, 28.7], [4.76, 0.92, 7.09], [3.17, 1.83, 8.65], [4.76, 0.92, 10.2], [3.17, 1.83, 13.25], [4.76, 0.92, 14.81], [3.17, 1.83, 16.36], [4.76, 0.92, 19.45], [3.17, 1.83, 21.01], [4.76, 0.92, 22.56], [3.18, 1.82, 25.56], [4.76, 0.92, 27.13], [3.18, 1.86, 28.65], [3.17, 3.67, 7.09], [1.59, 4.58, 8.65], [3.17, 3.67, 10.2], [1.59, 4.58, 13.25], [3.17, 3.67, 14.81], [1.59, 4.58, 16.36], [3.17, 3.67, 19.45], [1.59, 4.58, 21.01], [3.17, 3.67, 22.56], [1.58, 4.58, 25.56], [3.18, 3.67, 27.09], [1.62, 4.59, 28.67], [1.59, 6.42, 7.09], [-0.0, 7.33, 8.65], [1.59, 6.42, 10.2], [-0.0, 7.33, 13.25], [1.59, 6.42, 14.81], [-0.0, 7.33, 16.36], [1.59, 6.42, 19.45], [-0.0, 7.33, 21.01], [1.59, 6.42, 22.56], [0.01, 7.35, 25.58], [1.6, 6.41, 27.11], [0.0, 7.32, 28.69], [-0.0, 9.17, 7.09], [-1.59, 10.08, 8.65], [-0.0, 9.17, 10.2], [-1.59, 10.08, 13.25], [-0.0, 9.16, 14.81], [-1.59, 10.08, 16.36], [-0.0, 9.16, 19.45], [-1.59, 10.08, 21.01], [-0.0, 9.16, 22.56], [-1.58, 10.09, 25.59], [0.01, 9.17, 27.15], [-1.6, 10.07, 28.7], [-0.0, 3.67, 7.09], [4.76, 4.58, 8.65], [-0.0, 3.67, 10.2], [4.76, 4.58, 13.25], [-0.0, 3.67, 14.81], [4.76, 4.58, 16.36], [-0.0, 3.67, 19.45], [4.76, 4.58, 21.01], [-0.0, 3.67, 22.56], [4.78, 4.58, 25.56], [0.01, 3.67, 27.14], [4.75, 4.58, 28.67], [4.76, 6.42, 7.09], [3.17, 7.33, 8.65], [4.76, 6.42, 10.2], [3.17, 7.33, 13.25], [4.76, 6.42, 14.81], [3.17, 7.33, 16.36], [4.76, 6.42, 19.45], [3.17, 7.33, 21.01], [4.76, 6.42, 22.56], [3.18, 7.33, 25.56], [4.76, 6.41, 27.12], [3.18, 7.32, 28.65], [3.17, 9.17, 7.09], [1.59, 10.08, 8.65], [3.17, 9.17, 10.2], [1.59, 10.08, 13.25], [3.17, 9.16, 14.81], [1.59, 10.08, 16.36], [3.17, 9.16, 19.45], [1.59, 10.08, 21.01], [3.17, 9.16, 22.56], [1.58, 10.09, 25.59], [3.18, 9.16, 27.12], [1.61, 10.07, 28.7], [1.59, 11.92, 7.09], [-0.0, 12.83, 8.65], [1.59, 11.92, 10.2], [-0.0, 12.83, 13.25], [1.59, 11.91, 14.81], [-0.0, 12.83, 16.36], [1.59, 11.91, 19.45], [-0.0, 12.83, 21.01], [1.59, 11.91, 22.56], [0.01, 12.83, 25.6], [1.6, 11.91, 27.16], [0.01, 12.85, 28.71], [-0.0, 14.66, 7.09], [-1.59, 15.58, 8.65], [-0.0, 14.67, 10.2], [-1.59, 15.58, 13.25], [-0.0, 14.66, 14.81], [-1.59, 15.58, 16.36], [-0.0, 14.66, 19.45], [-1.59, 15.58, 21.01], [-0.0, 14.66, 22.56], [-1.59, 15.57, 25.59], [0.0, 14.67, 27.14], [-1.57, 15.6, 28.7], [-1.59, 11.92, 7.09], [3.17, 12.83, 8.65], [-1.59, 11.92, 10.2], [3.17, 12.83, 13.25], [-1.59, 11.91, 14.81], [3.17, 12.83, 16.36], [-1.59, 11.91, 19.45], [3.17, 12.83, 21.01], [-1.59, 11.91, 22.56], [3.18, 12.83, 25.6], [-1.58, 11.91, 27.16], [3.18, 12.82, 28.71], [3.17, 14.66, 7.09], [1.59, 15.58, 8.65], [3.17, 14.67, 10.2], [1.59, 15.58, 13.25], [3.17, 14.66, 14.81], [1.59, 15.58, 16.36], [3.17, 14.66, 19.45], [1.59, 15.58, 21.01], [3.17, 14.66, 22.56], [1.6, 15.57, 25.59], [3.18, 14.66, 27.16], [1.59, 15.59, 28.7], [0.05, 4.46, 48.76], [3.23, 4.46, 48.91], [3.23, 4.46, 45.53], [0.05, 4.46, 45.48], [0.05, 4.46, 42.16], [3.23, 4.46, 42.16], [3.23, 4.46, 38.79], [0.05, 4.46, 38.79], [0.05, 4.46, 35.4], [3.23, 4.46, 35.45], [3.23, 4.46, 31.97], [0.05, 4.46, 32.14], [0.05, 11.06, 48.76], [3.23, 11.06, 48.91], [3.23, 11.06, 45.53], [0.05, 11.06, 45.48], [0.05, 11.06, 42.16], [3.23, 11.06, 42.16], [3.23, 11.06, 38.79], [0.05, 11.06, 38.79], [0.05, 11.06, 35.4], [3.22, 11.06, 35.45], [3.23, 11.06, 31.93], [0.05, 11.06, 32.14], [3.23, 7.76, 48.76], [0.06, 7.76, 48.91], [0.05, 7.76, 45.53], [3.23, 7.76, 45.48], [3.23, 7.76, 42.16], [0.05, 7.76, 42.16], [0.05, 7.76, 38.79], [3.23, 7.76, 38.79], [3.23, 7.76, 35.41], [0.05, 7.76, 35.47], [0.05, 7.76, 32.02], [3.23, 7.77, 32.18], [3.23, 1.16, 48.76], [0.06, 1.17, 48.91], [0.05, 1.16, 45.53], [3.23, 1.16, 45.48], [3.23, 1.16, 42.16], [0.05, 1.16, 42.16], [0.05, 1.16, 38.79], [3.23, 1.16, 38.79], [3.23, 1.15, 35.41], [0.05, 1.16, 35.46], [0.05, 1.15, 32.02], [3.23, 1.15, 32.17], [3.23, 14.36, 48.76], [0.06, 14.36, 48.91], [0.05, 14.36, 45.53], [3.23, 14.36, 45.48], [3.23, 14.36, 42.16], [0.05, 14.36, 42.16], [0.05, 14.36, 38.79], [3.23, 14.36, 38.79], [3.23, 14.35, 35.4], [0.05, 14.36, 35.46], [0.05, 14.35, 31.96], [3.23, 14.36, 32.15]], "relaxed_positions_A": [[1.59, 0.92, 7.09], [-0.0, 1.83, 8.65], [1.59, 0.92, 10.2], [0.0, 1.83, 13.25], [1.59, 0.92, 14.81], [0.0, 1.83, 16.36], [1.59, 0.92, 19.45], [0.0, 1.83, 21.01], [1.59, 0.92, 22.56], [0.0, 1.83, 25.64], [1.59, 0.92, 27.18], [0.0, 1.84, 28.76], [4.76, 0.92, 7.09], [3.17, 1.83, 8.65], [4.76, 0.92, 10.2], [3.17, 1.83, 13.25], [4.76, 0.92, 14.81], [3.17, 1.83, 16.36], [4.76, 0.92, 19.45], [3.17, 1.83, 21.01], [4.76, 0.92, 22.56], [3.18, 1.81, 25.61], [4.76, 0.92, 27.19], [3.18, 1.85, 28.71], [3.17, 3.67, 7.09], [1.59, 4.58, 8.65], [3.17, 3.67, 10.2], [1.59, 4.58, 13.25], [3.17, 3.67, 14.81], [1.59, 4.58, 16.36], [3.17, 3.67, 19.45], [1.59, 4.58, 21.01], [3.17, 3.67, 22.56], [1.58, 4.58, 25.61], [3.18, 3.66, 27.14], [1.61, 4.59, 28.72], [1.59, 6.42, 7.09], [-0.0, 7.33, 8.65], [1.59, 6.42, 10.2], [0.0, 7.33, 13.25], [1.59, 6.42, 14.81], [0.0, 7.33, 16.36], [1.59, 6.42, 19.45], [0.0, 7.33, 21.01], [1.59, 6.42, 22.56], [0.0, 7.35, 25.63], [1.6, 6.42, 27.16], [0.0, 7.32, 28.74], [-0.0, 9.17, 7.09], [-1.59, 10.08, 8.65], [-0.0, 9.17, 10.2], [-1.59, 10.08, 13.25], [0.0, 9.16, 14.81], [-1.59, 10.08, 16.36], [0.0, 9.16, 19.45], [-1.59, 10.08, 21.01], [0.0, 9.16, 22.56], [-1.58, 10.09, 25.64], [0.0, 9.17, 27.2], [-1.6, 10.07, 28.75], [-0.0, 3.67, 7.09], [4.76, 4.58, 8.65], [-0.0, 3.67, 10.2], [4.76, 4.58, 13.25], [0.0, 3.67, 14.81], [4.76, 4.58, 16.36], [0.0, 3.67, 19.45], [4.76, 4.58, 21.01], [0.0, 3.67, 22.56], [4.78, 4.58, 25.61], [0.0, 3.67, 27.19], [4.74, 4.58, 28.73], [4.76, 6.42, 7.09], [3.17, 7.33, 8.65], [4.76, 6.42, 10.2], [3.17, 7.33, 13.25], [4.76, 6.42, 14.81], [3.17, 7.33, 16.36], [4.76, 6.42, 19.45], [3.17, 7.33, 21.01], [4.76, 6.42, 22.56], [3.18, 7.33, 25.6], [4.76, 6.42, 27.17], [3.18, 7.33, 28.7], [3.17, 9.17, 7.09], [1.59, 10.08, 8.65], [3.17, 9.17, 10.2], [1.59, 10.08, 13.25], [3.17, 9.16, 14.81], [1.59, 10.08, 16.36], [3.17, 9.16, 19.45], [1.59, 10.08, 21.01], [3.17, 9.16, 22.56], [1.58, 10.09, 25.64], [3.18, 9.16, 27.17], [1.61, 10.07, 28.75], [1.59, 11.92, 7.09], [-0.0, 12.83, 8.65], [1.59, 11.92, 10.2], [0.0, 12.83, 13.25], [1.59, 11.91, 14.81], [0.0, 12.83, 16.36], [1.59, 11.91, 19.45], [0.0, 12.83, 21.01], [1.59, 11.91, 22.56], [0.0, 12.83, 25.65], [1.59, 11.91, 27.2], [0.0, 12.84, 28.76], [-0.0, 14.66, 7.09], [-1.59, 15.58, 8.65], [-0.0, 14.67, 10.2], [-1.59, 15.58, 13.25], [0.0, 14.66, 14.81], [-1.59, 15.58, 16.36], [0.0, 14.66, 19.45], [-1.59, 15.58, 21.01], [0.0, 14.66, 22.56], [-1.59, 15.57, 25.64], [0.0, 14.67, 27.19], [-1.58, 15.59, 28.76], [-1.59, 11.92, 7.09], [3.17, 12.83, 8.65], [-1.59, 11.92, 10.2], [3.17, 12.83, 13.25], [-1.59, 11.91, 14.81], [3.17, 12.83, 16.36], [-1.59, 11.91, 19.45], [3.17, 12.83, 21.01], [-1.59, 11.91, 22.56], [3.18, 12.83, 25.65], [-1.59, 11.91, 27.2], [3.18, 12.82, 28.77], [3.17, 14.66, 7.09], [1.59, 15.58, 8.65], [3.17, 14.67, 10.2], [1.59, 15.58, 13.25], [3.17, 14.66, 14.81], [1.59, 15.58, 16.36], [3.17, 14.66, 19.45], [1.59, 15.58, 21.01], [3.17, 14.66, 22.56], [1.6, 15.57, 25.64], [3.18, 14.66, 27.21], [1.58, 15.59, 28.76], [0.06, 4.47, 48.76], [3.23, 4.47, 48.91], [3.23, 4.46, 45.53], [0.06, 4.47, 45.49], [0.05, 4.46, 42.16], [3.23, 4.46, 42.16], [3.23, 4.46, 38.79], [0.05, 4.46, 38.79], [0.05, 4.46, 35.43], [3.23, 4.46, 35.42], [3.23, 4.46, 32.08], [0.05, 4.46, 32.09], [0.06, 11.06, 48.76], [3.23, 11.07, 48.91], [3.23, 11.06, 45.53], [0.06, 11.06, 45.49], [0.05, 11.06, 42.16], [3.23, 11.06, 42.16], [3.23, 11.06, 38.79], [0.05, 11.06, 38.79], [0.05, 11.06, 35.42], [3.23, 11.06, 35.42], [3.23, 11.07, 32.07], [0.05, 11.05, 32.06], [3.23, 7.76, 48.76], [0.06, 7.77, 48.91], [0.05, 7.76, 45.53], [3.23, 7.77, 45.49], [3.23, 7.76, 42.16], [0.05, 7.76, 42.16], [0.05, 7.76, 38.79], [3.23, 7.76, 38.79], [3.23, 7.76, 35.45], [0.05, 7.76, 35.44], [0.05, 7.75, 32.12], [3.23, 7.77, 32.11], [3.23, 1.17, 48.76], [0.06, 1.17, 48.91], [0.05, 1.17, 45.53], [3.23, 1.17, 45.49], [3.23, 1.16, 42.16], [0.05, 1.16, 42.16], [0.05, 1.16, 38.79], [3.23, 1.16, 38.79], [3.23, 1.16, 35.44], [0.05, 1.16, 35.44], [0.05, 1.17, 32.11], [3.23, 1.15, 32.1], [3.23, 14.36, 48.76], [0.06, 14.37, 48.91], [0.05, 14.36, 45.53], [3.23, 14.36, 45.49], [3.23, 14.36, 42.16], [0.05, 14.36, 42.16], [0.05, 14.36, 38.79], [3.23, 14.36, 38.79], [3.23, 14.36, 35.43], [0.05, 14.36, 35.41], [0.05, 14.35, 32.05], [3.23, 14.37, 32.09]], "largest_force_eV_per_A": 0.023}, "run_times": ["structure search with the learned potential PET-MAD and D3 (204 atoms): 184 s on 16 vCPUs (AMD EPYC).", "r²SCAN+rVV10 potentials and edges of a bulk crystal in our DFT code, 2 runs (2 to 6 atoms): 5 to 7 s each on 16 vCPUs (AMD EPYC, Intel Xeon).", "HSE06 band edges of a bulk crystal in our DFT code, 2 runs (2 to 6 atoms): 6 to 7 s each on 16 vCPUs (AMD EPYC).", "r²SCAN+rVV10 relaxation of a slab in our DFT code, 3 runs (60 to 204 atoms): 57 to 1,353 s each on 16 vCPUs (AMD EPYC).", "r²SCAN+rVV10 single point of a slab in our DFT code, 3 runs (60 to 204 atoms): 71 to 559 s each on 16 vCPUs (AMD EPYC)."]}